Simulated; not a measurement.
{"material": "Pnma SnS(100) on R-3m Al₄C₃(0001)", "family": "junctions of semiconductors and insulators", "design": {"substrate": "Al4C3", "film": "SnS", "fit": 1}, "method": "One abrupt interface between two stoichiometric slabs in vacuum, at 0 K, with the film strained to the substrate. Indices are on the axes of each space group's standard setting. Each crystal was relaxed beforehand in r²SCAN+rVV10 in VASP. The learned potential PET-MAD ranked its faces and endings, and with D3 chose the arrangement, and but for magnetic metals and some other magnets set the film's thinning and inner displacements and each slab's far face, which DFT holds as they are. r²SCAN+rVV10 in our DFT code (PAW, 480 eV, dipole correction) relaxed up to 6 Å on each side of the interface, and the same atoms of each slab alone, for up to three pairs of endings. The values are those of the pair with the highest work of separation less the cost of its two cuts, which is the potential's less what the bare slabs gain in DFT. Band edges are those of the unstrained bulk crystals in HSE06, plus any spin–orbit shift, lined up by the atoms' potentials in each slab's middle, and followed to the interface along any field there. The spin–orbit shifts of SnS are from r²SCAN in VASP.", "check_against_measurements": {"summary": "The valence offsets were compared with published measurements on 103 pairs, whatever face was measured, and the conduction offsets on 40, many of them derived from measured gaps. They were 0.91 and 0.93 eV off (root mean square). Half of the valence offsets were within 0.38 eV, but 19 missed by over 1 eV, and the worst by 3.9 eV. Sorted afterwards, those with a face that is said to be made neutral by a partly filled plane, or with a warning of a field, did no better than predicting no change, and those with a gap of over 6 eV were about 1.2 eV off. The work and the dipole are unchecked. About a fifth of the library was added after this comparison: most of its magnets, ordered alloys and semimetals, every crystal of over 24 atoms, and those with Pr, Nd or a noble gas.", "properties": {"valence offset": {"bar": "missed, with a mean error in a change of 0.92 eV, against a bar of 0.35 and 1.76 for predicting no change", "least_change_taken_as_resolved": "0.95 eV"}, "conduction offset": {"bar": "missed, with a mean error in a change of 0.70 eV, against a bar of 0.35 and 1.42 for predicting no change", "least_change_taken_as_resolved": "0.95 eV"}}}, "known_limit": "Our DFT code often warns that a k-mesh, which is shifted off Γ, lacks the crystal's symmetry. For 107 bulk crystals with that warning, the HSE06 gaps were within 0.1 eV of VASP's. Its effect on the slabs is untested.", "warnings": ["Nothing tests how far the two crystals would react in time, or whether this interface could be grown. Other faces, endings or oxygen contents can give very different values."], "caution": "Some of these results are doubtful; see the notes after them.", "substrate": {"formula": "Al4C3", "space_group": "R-3m", "lattice_lengths_A": [3.33, 3.33, 24.898], "face": "(0001)", "cells_in_the_ending": 1, "outer_planes_before_relaxing": "Al, C at 0.3 Å, Al at 2.2 Å", "on_the_relaxed_bare_face": "each element's outermost atom lies at a depth of 0.0 Å for Al and 0.2 Å for C", "hse06_gap_eV": 2.14, "r2scan_rvv10_gap_without_spin_orbit_coupling_eV": 1.67, "spin_orbit_coupling_included": false, "bare_ionisation_energy_eV": 4.65, "bare_electron_affinity_eV": 2.51}, "film": {"formula": "SnS", "space_group": "Pnma", "lattice_lengths_A": [11.164, 3.962, 4.426], "face": "(100)", "cells_in_the_ending": 1, "outer_planes_before_relaxing": "Sn, S at 0.3 Å, S at 2.6 Å, Sn at 2.9 Å", "on_the_relaxed_bare_face": "each element's outermost atom lies at a depth of 0.0 Å for Sn and 0.4 Å for S", "note": "The lattice lengths are the unstrained crystal's, and the bare levels the strained film's.", "hse06_gap_eV": 1.13, "r2scan_rvv10_gap_without_spin_orbit_coupling_eV": 1.05, "spin_orbit_coupling_included": true, "bare_ionisation_energy_eV": 4.65, "bare_electron_affinity_eV": 3.52}, "fit": "4 cells of SnS(100) on 7 of Al₄C₃(0001), with [021] along [41-50], in 67.2 Å² and 211 atoms; the film is strained by −0.5% and −3.7% in the plane and +1.5% along its normal", "values": {"valence_offset_eV": -0.04, "conduction_offset_eV": -1.05, "work_of_separation_J_per_m2": 0.54, "shortest_distance_across_A": 2.89, "interface_dipole_eV": -0.04, "alignment": "between types I and II, as the two valence edges are nearly level"}, "standard_errors": {}, "definitions": {"valence_offset_eV": "The film's valence edge less the substrate's.", "conduction_offset_eV": "The film's conduction edge less the substrate's.", "work_of_separation_J_per_m2": "The energy to part the interface into two relaxed slabs, with the film still strained.", "shortest_distance_across_A": "The shortest distance between an atom of the substrate and one of the film.", "interface_dipole_eV": "How far joining raises the film's levels against the substrate's, from where a common vacuum level puts them."}, "search": ["the learned potential PET-MAD, with D3's dispersion, relaxed 32 placings, and has a work of separation of 0.54 J/m² for this one", "Al₄C₃ ends, before relaxing and in one cell of its face, in Al, C at 0.3 Å, Al at 2.2 Å", "SnS ends, before relaxing and in one cell of its face, in Sn, S at 0.3 Å, S at 2.6 Å, Sn at 2.9 Å"], "other_endings": [], "bonding": "shortest distance across 2.89 Å (S–Al, the film's atom first); contacts within 1.17 times their covalent radii and 0.7 Å of both atoms' shortest: Sn–Al 3.0 per nm² at 2.89–2.90 Å", "structure": {"cell_A": [[-1.665, 8.653, 0.0], [-6.661, -5.768, 0.0], [0.0, 0.0, 60.48]], "symbols": "Al C Al C Al C Al Al C Al C Al C Al Al C Al C Al C Al Al C Al C Al C Al Al C Al C Al C Al Al C Al C Al C Al Al C Al C Al C Al Al C Al C Al C Al Al C Al C Al C Al Al C Al C Al C Al Al C Al C Al C Al Al C Al C Al C Al Al C Al C Al C Al Al C Al C Al C Al Al C Al C Al C Al Al C Al C Al C Al Al C Al C Al C Al Al C Al C Al C Al Al C Al C Al C Al Al C Al C Al C Al Al C Al C Al C Al Sn S S Sn Sn S S Sn Sn S S Sn Sn S S Sn Sn S S Sn Sn S S Sn Sn S S Sn Sn S S Sn Sn S S Sn Sn S S Sn Sn S S Sn Sn S S Sn Sn S S Sn Sn S S Sn Sn S S Sn Sn S S Sn", "substrate_atoms": 147, "positions_from_the_learned_potential_A": [[-5.0, -0.97, 7.38], [-5.0, -2.89, 7.62], [-4.99, -2.89, 9.56], [-5.0, -0.96, 10.57], [-3.33, -1.93, 11.55], [-3.33, -1.92, 13.46], [-5.0, -0.96, 13.8], [-3.33, -1.92, 15.62], [-5.0, -0.96, 15.95], [-5.0, -0.96, 17.87], [-3.33, -1.92, 18.86], [-3.33, -0.0, 19.85], [-3.33, -0.0, 21.76], [-3.33, -1.92, 22.1], [-3.33, 5.77, 23.92], [-3.33, -1.92, 24.25], [-3.32, -1.91, 26.16], [-5.0, -2.88, 27.16], [-4.99, -0.98, 28.17], [-4.99, -0.96, 30.12], [-6.68, 0.01, 30.3], [-6.66, 1.92, 7.38], [-6.66, -0.01, 7.62], [-6.66, -0.0, 9.56], [-6.66, 1.92, 10.57], [-4.99, 0.96, 11.55], [-5.0, 0.96, 13.46], [-6.66, 1.92, 13.8], [-5.0, 0.96, 15.62], [-6.66, 1.92, 15.95], [-6.66, 1.92, 17.87], [-5.0, 0.96, 18.86], [-5.0, 2.88, 19.85], [-5.0, 2.88, 21.76], [-5.0, 0.96, 22.1], [-3.33, 0.0, 23.92], [-5.0, 0.96, 24.25], [-5.0, 0.95, 26.16], [-6.66, -0.0, 27.14], [-6.67, 1.93, 28.12], [-6.66, 1.92, 30.04], [-8.3, 2.85, 30.39], [-3.33, 1.92, 7.38], [-3.33, -0.01, 7.62], [-3.33, -0.0, 9.56], [-3.33, 1.92, 10.57], [-1.66, 0.96, 11.55], [-1.67, 0.96, 13.46], [-3.33, 1.92, 13.8], [-1.67, 0.96, 15.62], [-3.33, 1.92, 15.95], [-3.33, 1.92, 17.87], [-1.67, 0.96, 18.86], [-1.67, 2.88, 19.85], [-1.67, 2.88, 21.76], [-1.67, 0.96, 22.1], [-0.0, 0.0, 23.92], [-1.67, 0.96, 24.25], [-1.66, 0.97, 26.16], [-3.33, 0.0, 27.16], [-3.33, 1.93, 28.13], [-3.34, 1.94, 30.07], [-5.01, 2.9, 30.29], [-5.0, 4.8, 7.38], [-5.0, 2.88, 7.62], [-4.99, 2.88, 9.56], [-5.0, 4.8, 10.57], [-3.33, 3.84, 11.55], [-3.33, 3.85, 13.46], [-5.0, 4.81, 13.8], [-3.33, 3.85, 15.62], [-5.0, 4.81, 15.95], [-5.0, 4.81, 17.87], [-3.33, 3.85, 18.86], [-3.33, 5.77, 19.85], [-3.33, 5.77, 21.76], [-3.33, 3.85, 22.1], [-1.67, 2.88, 23.92], [-3.33, 3.85, 24.25], [-3.34, 3.85, 26.16], [-5.0, 2.89, 27.14], [-5.02, 4.82, 28.14], [-5.0, 4.83, 30.08], [-4.98, -2.88, 30.45], [-6.66, -3.85, 7.38], [-1.67, 8.65, 7.62], [-8.32, 2.88, 9.56], [-6.66, -3.85, 10.57], [-6.66, 3.84, 11.55], [-6.66, 3.85, 13.46], [-6.66, -3.85, 13.8], [-6.66, 3.85, 15.62], [-6.66, -3.85, 15.95], [-6.66, -3.85, 17.87], [-6.66, 3.85, 18.86], [-5.0, -2.88, 19.85], [-5.0, -2.88, 21.76], [-6.66, 3.85, 22.1], [-5.0, 2.88, 23.92], [-6.66, 3.85, 24.25], [-6.66, 3.85, 26.16], [-0.0, 0.01, 27.15], [-6.64, -3.85, 28.18], [-6.65, -3.86, 30.15], [-1.67, 2.9, 30.31], [-1.67, 4.8, 7.38], [-1.67, 2.88, 7.62], [-1.66, 2.88, 9.56], [-1.67, 4.8, 10.57], [-6.66, -1.93, 11.55], [-6.66, -1.92, 13.46], [-1.67, 4.81, 13.8], [-6.66, -1.92, 15.62], [-1.67, 4.81, 15.95], [-1.67, 4.81, 17.87], [-6.66, -1.92, 18.86], [-6.66, -0.0, 19.85], [-6.66, -0.0, 21.76], [-6.66, -1.92, 22.1], [-5.0, -2.88, 23.92], [-6.66, -1.92, 24.25], [-6.65, -1.93, 26.16], [-1.66, 2.88, 27.15], [-1.66, 4.8, 28.11], [-1.66, 4.81, 30.04], [-3.33, 5.76, 30.27], [-1.67, -0.97, 7.38], [-3.33, 5.76, 7.62], [-3.33, 5.76, 9.56], [-1.67, -0.96, 10.57], [-1.66, 6.73, 11.55], [-1.67, 6.73, 13.46], [-1.67, -0.96, 13.8], [-1.67, 6.73, 15.62], [-1.67, -0.96, 15.95], [-1.67, -0.96, 17.87], [-1.67, 6.73, 18.86], [-0.0, -0.0, 19.85], [-0.0, -0.0, 21.76], [-1.67, 6.73, 22.1], [-6.66, 0.0, 23.92], [-1.67, 6.73, 24.25], [-1.67, 6.73, 26.16], [-3.33, 5.78, 27.15], [-1.66, -0.94, 28.16], [-1.67, -0.95, 30.11], [-3.34, 0.03, 30.35], [-5.2, 5.29, 53.1], [-4.58, -0.98, 52.71], [-4.81, 5.15, 50.51], [-5.01, -0.84, 50.15], [-4.72, -2.95, 47.42], [-6.59, -0.28, 47.05], [-5.14, -2.8, 44.81], [-6.17, -0.42, 44.44], [-5.3, 5.32, 41.75], [-4.67, -0.96, 41.39], [-4.88, 5.17, 39.14], [-5.09, -0.81, 38.78], [-4.78, -2.95, 36.01], [-6.62, -0.26, 35.69], [-5.17, -2.82, 33.3], [-6.17, -0.41, 33.12], [-6.45, 1.69, 53.1], [-5.83, -4.58, 52.71], [-6.06, 1.55, 50.51], [-6.26, -4.44, 50.15], [-7.63, 2.09, 47.42], [-1.18, 1.89, 47.05], [-8.05, 2.25, 44.81], [-0.76, 1.74, 44.44], [-6.55, 1.71, 41.75], [-5.92, -4.57, 41.39], [-6.12, 1.56, 39.14], [-6.34, -4.42, 38.78], [-7.74, 2.13, 35.97], [-1.19, 1.88, 35.77], [-8.16, 2.33, 33.32], [-0.91, 1.84, 33.1], [-2.29, 0.25, 53.1], [-3.34, 2.63, 52.71], [-1.9, 0.11, 50.51], [-3.76, 2.77, 50.15], [-3.47, 0.65, 47.42], [-5.35, 3.33, 47.05], [-3.89, 0.81, 44.81], [-4.92, 3.18, 44.44], [-2.38, 0.27, 41.75], [-3.42, 2.64, 41.39], [-1.96, 0.12, 39.14], [-3.84, 2.79, 38.78], [-3.47, 0.64, 36.11], [-5.39, 3.31, 35.7], [-3.81, 0.7, 33.47], [-4.87, 3.13, 33.18], [-1.04, 3.85, 53.1], [-2.09, 6.23, 52.71], [-7.31, -2.06, 50.51], [-2.52, 6.37, 50.15], [-2.22, 4.26, 47.42], [-2.43, -1.72, 47.05], [-2.64, 4.42, 44.81], [-3.68, 6.79, 44.44], [-1.14, 3.87, 41.75], [-2.17, 6.25, 41.39], [-7.37, -2.04, 39.14], [-2.59, 6.4, 38.78], [-2.25, 4.26, 36.1], [-2.45, -1.75, 35.79], [-2.65, 4.4, 33.52], [-2.13, -1.82, 33.16]], "relaxed_positions_A": [[-5.0, -0.97, 7.38], [-5.0, -2.89, 7.62], [-4.99, -2.89, 9.56], [-5.0, -0.96, 10.57], [-3.33, -1.93, 11.55], [-3.33, -1.92, 13.46], [-5.0, -0.96, 13.8], [-3.33, -1.92, 15.62], [-5.0, -0.96, 15.95], [-5.0, -0.96, 17.87], [-3.33, -1.92, 18.86], [-3.33, 0.0, 19.85], [-3.33, 0.0, 21.76], [-3.33, -1.92, 22.1], [-3.33, 5.77, 23.92], [-3.33, -1.92, 24.25], [-3.32, -1.91, 26.17], [-5.0, -2.88, 27.16], [-5.0, -0.97, 28.18], [-4.99, -0.97, 30.12], [-6.68, 0.01, 30.32], [-6.66, 1.92, 7.38], [-6.66, -0.01, 7.62], [-6.66, -0.0, 9.56], [-6.66, 1.92, 10.57], [-4.99, 0.96, 11.55], [-5.0, 0.96, 13.46], [-6.66, 1.92, 13.8], [-5.0, 0.96, 15.62], [-6.66, 1.92, 15.95], [-6.66, 1.92, 17.87], [-5.0, 0.96, 18.86], [-5.0, 2.88, 19.85], [-5.0, 2.88, 21.76], [-5.0, 0.96, 22.1], [-3.33, 0.0, 23.92], [-5.0, 0.96, 24.25], [-5.0, 0.95, 26.16], [-6.66, -0.01, 27.14], [-6.66, 1.92, 28.13], [-6.66, 1.92, 30.04], [-8.3, 2.85, 30.39], [-3.33, 1.92, 7.38], [-3.33, -0.01, 7.62], [-3.33, -0.0, 9.56], [-3.33, 1.92, 10.57], [-1.66, 0.96, 11.55], [-1.67, 0.96, 13.46], [-3.33, 1.92, 13.8], [-1.67, 0.96, 15.62], [-3.33, 1.92, 15.95], [-3.33, 1.92, 17.87], [-1.67, 0.96, 18.86], [-1.67, 2.88, 19.85], [-1.67, 2.88, 21.76], [-1.67, 0.96, 22.1], [0.0, 0.0, 23.92], [-1.67, 0.96, 24.25], [-1.65, 0.97, 26.17], [-3.33, 0.0, 27.16], [-3.33, 1.93, 28.15], [-3.34, 1.93, 30.08], [-5.01, 2.89, 30.31], [-5.0, 4.8, 7.38], [-5.0, 2.88, 7.62], [-4.99, 2.88, 9.56], [-5.0, 4.8, 10.57], [-3.33, 3.84, 11.55], [-3.33, 3.85, 13.46], [-5.0, 4.81, 13.8], [-3.33, 3.85, 15.62], [-5.0, 4.81, 15.95], [-5.0, 4.81, 17.87], [-3.33, 3.85, 18.86], [-3.33, 5.77, 19.85], [-3.33, 5.77, 21.76], [-3.33, 3.85, 22.1], [-1.67, 2.88, 23.92], [-3.33, 3.85, 24.25], [-3.34, 3.85, 26.16], [-5.0, 2.89, 27.14], [-5.01, 4.82, 28.15], [-5.0, 4.82, 30.08], [-4.98, -2.88, 30.46], [-6.66, -3.85, 7.38], [-1.67, 8.65, 7.62], [-8.32, 2.88, 9.56], [-6.66, -3.85, 10.57], [-6.66, 3.84, 11.55], [-6.66, 3.85, 13.46], [-6.66, -3.85, 13.8], [-6.66, 3.85, 15.62], [-6.66, -3.85, 15.95], [-6.66, -3.85, 17.87], [-6.66, 3.85, 18.86], [-5.0, -2.88, 19.85], [-5.0, -2.88, 21.76], [-6.66, 3.85, 22.1], [-5.0, 2.88, 23.92], [-6.66, 3.85, 24.25], [-6.66, 3.85, 26.16], [-0.0, 0.01, 27.15], [-6.65, -3.85, 28.19], [-6.65, -3.86, 30.14], [-1.68, 2.89, 30.32], [-1.67, 4.8, 7.38], [-1.67, 2.88, 7.62], [-1.66, 2.88, 9.56], [-1.67, 4.8, 10.57], [-6.66, -1.93, 11.55], [-6.66, -1.92, 13.46], [-1.67, 4.81, 13.8], [-6.66, -1.92, 15.62], [-1.67, 4.81, 15.95], [-1.67, 4.81, 17.87], [-6.66, -1.92, 18.86], [-6.66, 0.0, 19.85], [-6.66, 0.0, 21.76], [-6.66, -1.92, 22.1], [-5.0, -2.88, 23.92], [-6.66, -1.92, 24.25], [-6.65, -1.93, 26.16], [-1.66, 2.88, 27.16], [-1.66, 4.8, 28.13], [-1.66, 4.8, 30.05], [-3.33, 5.76, 30.28], [-1.67, -0.97, 7.38], [-3.33, 5.76, 7.62], [-3.33, 5.76, 9.56], [-1.67, -0.96, 10.57], [-1.66, 6.73, 11.55], [-1.67, 6.73, 13.46], [-1.67, -0.96, 13.8], [-1.67, 6.73, 15.62], [-1.67, -0.96, 15.95], [-1.67, -0.96, 17.87], [-1.67, 6.73, 18.86], [0.0, 0.0, 19.85], [0.0, 0.0, 21.76], [-1.67, 6.73, 22.1], [-6.66, 0.0, 23.92], [-1.67, 6.73, 24.25], [-1.67, 6.73, 26.16], [-3.33, 5.78, 27.16], [-1.66, -0.94, 28.16], [-1.67, -0.95, 30.11], [-3.34, 0.02, 30.36], [-5.26, 5.31, 53.08], [-4.64, -0.96, 52.7], [-4.87, 5.17, 50.5], [-5.07, -0.82, 50.13], [-4.77, -2.94, 47.4], [-6.65, -0.26, 47.04], [-5.19, -2.78, 44.79], [-6.23, -0.41, 44.43], [-5.35, 5.33, 41.73], [-4.72, -0.95, 41.37], [-4.93, 5.18, 39.12], [-5.14, -0.8, 38.76], [-4.77, -2.95, 36.04], [-6.62, -0.26, 35.71], [-5.18, -2.81, 33.34], [-6.16, -0.41, 33.14], [-6.51, 1.7, 53.08], [-5.89, -4.57, 52.7], [-6.11, 1.56, 50.5], [-6.32, -4.43, 50.13], [-7.69, 2.11, 47.4], [-1.24, 1.9, 47.04], [-8.11, 2.27, 44.79], [-0.82, 1.75, 44.43], [-6.6, 1.72, 41.73], [-5.97, -4.55, 41.37], [-6.18, 1.58, 39.12], [-6.39, -4.4, 38.76], [-7.73, 2.12, 35.99], [-1.17, 1.87, 35.79], [-8.18, 2.33, 33.35], [-0.91, 1.84, 33.12], [-2.35, 0.26, 53.08], [-3.39, 2.64, 52.7], [-1.95, 0.12, 50.5], [-3.82, 2.78, 50.13], [-3.53, 0.66, 47.4], [-5.4, 3.34, 47.04], [-3.94, 0.82, 44.79], [-4.98, 3.19, 44.43], [-2.44, 0.28, 41.73], [-3.48, 2.66, 41.37], [-2.02, 0.13, 39.12], [-3.89, 2.81, 38.76], [-3.45, 0.63, 36.15], [-5.41, 3.31, 35.72], [-3.82, 0.71, 33.51], [-4.86, 3.14, 33.19], [-1.1, 3.86, 53.08], [-2.14, 6.25, 52.7], [-7.36, -2.04, 50.5], [-2.57, 6.39, 50.13], [-2.28, 4.27, 47.4], [-2.49, -1.71, 47.04], [-2.7, 4.43, 44.79], [-3.73, 6.8, 44.43], [-1.19, 3.89, 41.73], [-2.23, 6.26, 41.37], [-7.43, -2.03, 39.12], [-2.64, 6.41, 38.76], [-2.23, 4.25, 36.14], [-2.45, -1.75, 35.82], [-2.66, 4.42, 33.57], [-2.14, -1.83, 33.18]], "largest_force_eV_per_A": 0.033}, "notes_on_the_results": {"warnings": ["The comparison with measurements had no search of the whole zone, and took every spin–orbit shift from r²SCAN, so it doesn't test how the edges of SnS are found here."]}, "run_times": ["structure search with the learned potential PET-MAD and D3 (211 atoms): 402 s on 16 vCPUs (AMD EPYC).", "r²SCAN+rVV10 potentials and edges of a bulk crystal in our DFT code, 2 runs (7 to 8 atoms): 5 to 8 s each on 16 vCPUs (AMD EPYC, Intel Xeon).", "HSE06 band edges of a bulk crystal in our DFT code, 2 runs (7 to 8 atoms): 17 to 20 s each on 16 vCPUs (AMD EPYC, Intel Xeon).", "r²SCAN+rVV10 relaxation of a slab in our DFT code, 3 runs (64 to 211 atoms): 38 to 260 s each on 16 vCPUs (Intel Xeon).", "r²SCAN+rVV10 single point of a slab in our DFT code, 3 runs (64 to 211 atoms): 45 to 733 s each on 16 vCPUs (Intel Xeon).", "HSE06 band edges of Al₄C₃, at listed points and over the zone, in our DFT code (7 atoms): 10 s on 16 vCPUs (AMD EPYC).", "HSE06 band edges of SnS, at listed points and over the zone, in our DFT code (8 atoms): 13 s on 16 vCPUs (AMD EPYC)."]}